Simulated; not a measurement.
{"property": "nucleation of a metal on a surface: a small cluster, flat against heaped", "metal": "Pd", "atoms": 2, "substrate": "bare WC(0001), ending in W", "series": ["Pd clusters on bare WC(0001), ending in W, by the number of atoms", "Clusters of 2 atoms on bare WC(0001), ending in W, by the metal", "Clusters of 2 Pd atoms, by the substrate"], "slab": "The slab was cut from the bulk crystal, with 7 atomic layers, and W outermost on both sides. The lowest 3 are held at the bulk's places. Its cell has 84 atoms.", "method": "Plane-wave PAW DFT, with a dipole correction, a 3×3 k-mesh and 0.15 eV of Gaussian smearing, from which the energies are extrapolated to none. r²SCAN+rVV10 (cutoff 450 eV) chose the structures. RPBE (420 eV) and PBEsol (420 eV) relaxed those again wherever they give a value, with no wider search. All are on r²SCAN+rVV10's lattice. In the DFT code each final energy had a search for lower electronic states with collinear spins, which doesn't try every magnetic order. There is no spin–orbit, zero-point or thermal term, and no vibrations were calculated. The free atom is in each method's lowest state, which needn't be the real atom's.", "search": "The learned potentials PET-MAD-S v1.6.0 and PET-OMat-S v1.0.0 (with D3) and a third one relaxed 350 random, grown and altered starts, and any that split or came within 4.3 Å of its periodic image was dropped. r²SCAN+rVV10 at 450 eV on a 2×2 k-mesh shifted off Γ began to relax 8 of their low structures, and went on with 1, of which 1 had the full settings. A potential also chose some of the relaxations' steps, but every structure here ends on DFT's own forces (at most 0.06 eV/Å, or 0.08 in the other relaxed methods).", "definitions": "A cluster is heaped if an atom sits on top of others, or stands over 1.2 Å above one and clearly further from the slab, so an upright one counts. Any other is called flat, and can be tilted, puckered or even three-dimensional. Either may be a saddle. One under which a bond of the slab has parted counts apart, as reacted. Reactions, alloying and defects weren't searched for. But for their difference, the energies are of the lower of flat and heaped, and a positive binding is a gain.", "known_errors": "This method missed our own marks against measurements. In r²SCAN+rVV10, dimers' binding on metals had a median error of 47% (0.09 eV; always guessing the measured median gives 34%), too strong in 6 of 14, with the right sign in 10 of 11 changes over 0.1 eV. Lone atoms' binding, nearly all on metals, had a median error of 26% (0.53 eV; always guessing the measured median gives 15%), too strong in 21 of 26, with the right sign in 48 of 62 changes over 0.1 eV. Whether the flat cluster of six is the lower gave the observed wetting in 50 of 59 pairs, and wrongly said 'wets' in 9 and 'does not wet' in 0, while guessing that metals alone are wetted gets 50. No nitride, silica or passivated face was among these. A search of twice the effort from another seed, on 25 random pairs of this sort, ended over 0.1 eV lower for 8 of 129 structures and as much higher for 1 (by at most 1.2 eV, or 11% of that one's binding against free atoms). It found 6 forms that the first hadn't, and missed 3. With a denser mesh (and a metal one layer thicker) or a wider sheet, the binding per atom of 12 clusters of four against free atoms moved by at most 0.09 eV (2%). Heaped less flat moved by at most 0.11 eV (10% of its mean size), but for one case whose new search missed the lowest heap, by 2.0 eV.", "doubts": ["Bulk Pd is magnetic in r²SCAN+rVV10 and RPBE, which the real metal isn't."], "energies_eV": {"binding per atom, against lone adatoms": {"r²SCAN+rVV10": 0.04, "RPBE": 0.0, "PBEsol": 0.04}, "binding of the last atom, against a lone adatom": {"r²SCAN+rVV10": 0.08, "RPBE": 0.0, "PBEsol": 0.09}, "energy per atom over the bulk metal": {"r²SCAN+rVV10": -0.47, "RPBE": -0.7, "PBEsol": -0.5}, "binding per atom, against free atoms": {"r²SCAN+rVV10": 4.91, "RPBE": 3.79, "PBEsol": 4.95}}, "agreement_on_the_sign": {"binding per atom, against lone adatoms": "too close to tell, as a value is within 0.04 eV of zero"}, "forms_not_found": {"heaped": "Of the heaped structures that r²SCAN+rVV10 followed, 1 became flat."}, "structures_in_r²SCAN+rVV10": {"surface_cell_ang": [[10.07, 0.0], [-5.04, 8.72]], "flat": {"shape": "a line", "raised_atoms": 0, "distances_between_neighbours_ang": [2.92], "each_atom's_nearest_in_the_slab_ang": ["W 2.59, W 2.60, W 2.62", "W 2.59, W 2.60, W 2.62"], "heights_over_the_clean_slab's_highest_atom_but_H_ang": [1.98, 1.98], "largest_move_of_a_slab_atom_but_H_ang": 0.06, "bader_charge_e": -1.04, "atoms'_Hirshfeld_moments_muB": [0.0, 0.0], "moment_of_the_cell_muB": 0.0, "work_function_eV": 4.34, "binding_within_the_cluster_lifted_off_and_frozen_eV": 1.01, "binding_of_that_frozen_cluster_to_the_slab_eV": 8.8, "distance_to_its_periodic_image_ang": 7.7, "atoms_from_its_middle_ang": ["Pd -1.26 0.73 0.00", "Pd 1.26 -0.73 0.00"], "nearest_slab_atoms_ang": ["W -0.43 2.20 -1.96", "W 2.12 0.73 -1.96", "W -0.46 -0.80 -1.94", "W 2.11 -2.25 -1.96", "W -3.00 0.70 -1.96", "C -1.28 0.70 -3.31", "C 1.24 -0.76 -3.31"]}}, "lone_adatom": {"binding_against_the_free_atom_eV": {"r²SCAN+rVV10": 4.87, "RPBE": 3.79, "PBEsol": 4.9}, "in_r²SCAN+rVV10": {"each_atom's_nearest_in_the_slab_ang": ["W 2.59, W 2.60, W 2.60"], "heights_over_the_clean_slab's_highest_atom_but_H_ang": [1.96], "largest_move_of_a_slab_atom_but_H_ang": 0.05, "bader_charge_e": -0.53, "atoms'_Hirshfeld_moments_muB": [0.0], "moment_of_the_cell_muB": 0.0, "work_function_eV": 4.64}}, "free_atom's_unpaired_electrons": {"r²SCAN+rVV10": 0.0, "RPBE": 0.0, "PBEsol": 0.0}, "bulk_metal_cohesive_energy_eV": {"r²SCAN+rVV10": 4.44, "RPBE": 3.09, "PBEsol": 4.44}, "clean_slab_in_r²SCAN+rVV10": {"work_function_eV": 5.18}, "run_times": ["relaxations with a learned potential, and not DFT, 5 runs (85 to 86 atoms): 1 to 4 s each on one shared H100.", "search for a cluster's structures on the learned potential PET-MAD-S v1.6.0, 2 runs (85 to 86 atoms): 101 to 298 s each on 8 vCPUs (Intel Xeon).", "search for a cluster's structures on the learned potential PET-OMat-S v1.0.0, 2 runs (85 to 86 atoms): 116 to 303 s each on 8 vCPUs (AMD EPYC, Intel Xeon).", "r²SCAN+rVV10 points of a first look at a cluster, in the DFT code, 5 runs (85 to 86 atoms): 61 to 194 s each on 8 vCPUs (AMD EPYC, AMD EPYC 9755, Intel Xeon).", "r²SCAN+rVV10 points of a first look at a cluster (first steps chosen on PET-OMat-S v1.0.0, corrected to them), in the DFT code, 8 runs (85 to 86 atoms): 74 to 126 s each on 8 vCPUs (AMD EPYC, AMD EPYC 9755, Intel Xeon).", "r²SCAN+rVV10 points of a first look at a cluster (first steps chosen on PET-MAD-S v1.6.0, corrected to them), in the DFT code, 2 runs (86 atoms): 81 to 138 s each on 8 vCPUs (AMD EPYC, Intel Xeon).", "r²SCAN+rVV10 points that relax a cluster, with the search for lower states, in the DFT code (86 atoms): 476 s on 16 vCPUs (AMD EPYC).", "RPBE points that relax a cluster, with the search for lower states, in the DFT code (86 atoms): 427 s on 16 vCPUs (Intel Xeon).", "PBEsol points that relax a cluster, with the search for lower states, in the DFT code (86 atoms): 215 s on 16 vCPUs (AMD EPYC).", "r²SCAN+rVV10 single points of a cluster lifted off its slab, with the search for lower states, in the DFT code (2 atoms): 153 s on 8 vCPUs (Intel Xeon).", "r²SCAN+rVV10 relaxation of a clean slab (84 atoms): 321 s on 16 vCPUs (AMD EPYC).", "test of whether clusters break a slab's bonds, on the learned potential PET-MAD-S v1.6.0 (88 atoms): 76 s on 4 vCPUs (Intel Xeon).", "test of whether clusters break a slab's bonds, on the learned potential PET-OMat-S v1.0.0 (88 atoms): 54 s on 4 vCPUs (Intel Xeon).", "drawing of a cluster's random starts, 14 runs (85 to 90 atoms): 2 to 4 s each on 4 vCPUs (AMD EPYC, Intel Xeon).", "r²SCAN+rVV10 points that relax a cluster (first steps chosen on PET-OMat-S v1.0.0, corrected to them), in the DFT code, 3 runs (85 atoms): 102 to 247 s each on 8 vCPUs (AMD EPYC, Intel Xeon).", "r²SCAN+rVV10 points that relax a cluster, with the search for lower states (first steps chosen on PET-OMat-S v1.0.0, corrected to them), in the DFT code (85 atoms): 734 s on 16 vCPUs (Intel Xeon).", "RPBE relaxation of a clean slab, 2 runs (84 atoms): 19 to 276 s each on 16 vCPUs (AMD EPYC).", "RPBE points that relax a cluster, with the search for lower states (first steps chosen on PET-OMat-S v1.0.0, corrected to them), in the DFT code (85 atoms): 390 s on 16 vCPUs (Intel Xeon).", "PBEsol relaxation of a clean slab, 2 runs (84 atoms): 14 to 209 s each on 16 vCPUs (AMD EPYC).", "PBEsol points that relax a cluster, with the search for lower states (first steps chosen on PET-OMat-S v1.0.0, corrected to them), in the DFT code (85 atoms): 262 s on 16 vCPUs (AMD EPYC).", "r²SCAN+rVV10 single point of a clean slab, with the search for lower states, in the DFT code (84 atoms): 375 s on 16 vCPUs (AMD EPYC).", "r²SCAN+rVV10 states of a free atom in the DFT code (1 atoms): 108 s on 8 vCPUs (AMD EPYC).", "r²SCAN+rVV10 relaxation of a bulk metal in the DFT code (1 atoms): 9 s on 8 vCPUs (AMD EPYC).", "RPBE single point of a clean slab, with the search for lower states, in the DFT code (84 atoms): 190 s on 16 vCPUs (AMD EPYC).", "RPBE states of a free atom in the DFT code (1 atoms): 18 s on 8 vCPUs (AMD EPYC).", "RPBE relaxation of a bulk metal in the DFT code (1 atoms): 12 s on 8 vCPUs (AMD EPYC).", "PBEsol single point of a clean slab, with the search for lower states, in the DFT code (84 atoms): 194 s on 16 vCPUs (AMD EPYC).", "PBEsol states of a free atom in the DFT code (1 atoms): 14 s on 8 vCPUs (AMD EPYC).", "PBEsol relaxation of a bulk metal in the DFT code (1 atoms): 7 s on 8 vCPUs (AMD EPYC)."]}